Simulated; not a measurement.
{"formula": "Ba2La3S6", "space_group": "C2/m", "property": "Bader charges", "method": {"name": "r²SCAN+rVV10, with Bader's analysis of the density", "program": "our DFT code", "known_error": "In our tests on over 100 crystals, our DFT code's and VASP's mean charges of an element differed by 0.01 e in the median, and by about 0.3 e at most, in perchlorates, where our DFT code's match a calculation with all the electrons."}, "notes": ["A Bader charge is not an oxidation state: in a salt it's usually smaller, and in an alloy it also counts how the atoms share the space.", "Our own script averages the atoms' charges, and gives any maximum of the density on a bond between two like atoms of a non-metal or metalloid to those atoms.", "Electrons between the atoms, as in an electride, count as an atom's unless the density has a maximum there."], "values": {"mean_charges_e": {"Ba": 1.42, "La": 1.85, "S": -1.4}, "mean_basin_volumes_Å3": {"Ba": 28.1, "La": 21.9, "S": 35.2}}, "structure": {"cell": {"a": 7.354, "b": 12.701, "c": 7.646, "beta": 108.44}, "sites": [["Ba", "4g", 0, 0.1679, 0], ["La", "2c", 0, 0, 0.5], ["La", "4h", 0, 0.337, 0.5], ["S", "4i", 0.253, 0, 0.2767], ["S", "8j", 0.2355, 0.1699, 0.7177]], "relaxed_in": "r²SCAN+rVV10", "starting_structure": "a guess, made by putting other elements into a known structure and scaling its cell"}, "ground_state": {"method": "r²SCAN+rVV10", "program": "our DFT code", "energy_above_hull_meV_per_atom": 73, "magnetic_order": "none"}, "run_times": {"this_property": ["Our DFT code, r²SCAN+rVV10 single point with Bader charges (11 atoms, 256 k-points): 10 s on 16 vCPUs (AMD EPYC)."]}}